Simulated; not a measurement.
{"subject": "Diffusion of the Rh interstitial along the Σ3 (112)[1-10] symmetric tilt boundary of RhAl (CsCl type)", "series": ["Interstitials diffusing along the Σ3 (112)[1-10] symmetric tilt boundary of RhAl (CsCl type), in which the moving element changes", "Diffusion of the Rh interstitial along grain boundaries of RhAl (CsCl type), in which the boundary changes"], "method": "Plane-wave PAW r²SCAN, at a cutoff of 450 eV, with no spin–orbit coupling, zero-point energy, tunnelling or entropy. The periodic cell has 192 sites and one defect, 9.9 Å from its images. Its size is fixed, as are the atoms at its second boundary, 14.8 Å away. The perfect crystal's cell has 128 sites, and meshes that are about as dense. The perfect crystal's lowest form was also relaxed in r²SCAN in a cell of 432 sites. That changes its lowest energy by -0.29 eV in r²SCAN, and the segregation energies count from there. PBEsol and RPBE take r²SCAN's change. The perfect crystal's barriers are still the smaller cell's. A learned potential proposed the defect's forms and the hops between them, some of several atoms at once, within about 4.5 Å of the boundary. An optimiser of ours then relaxed on r²SCAN's forces the forms that might be lowest, and the forms and saddles of the lowest routes, aiming at 0.03 eV/Å, on 4 k-points and with a Gaussian smearing of 0.25 eV. Those runs had no spin. Hops in which atoms pass from site to site in a ring round the cell, or that take an antisite about half its width from the rest of the defect, were left out. Each relaxed hop was traced from end to end, in steps that move no atom by more than about 1 Å, so a short one may have no points but its ends and its top. No frequencies were calculated. Each energy is a single point on 22 k-points, with a search for lower electronic states, extrapolated from a smearing of 0.15 eV. There the program solves a few k-points and interpolates to the rest, and the search's trials take a coarser mesh. The other methods are such single points on r²SCAN's deciding structures, on 22 k-points, scaled to their own volume of RhAl: PBEsol (360 eV, lengths × 0.9977) and RPBE (360 eV, lengths × 1.0142). Lengths, charges and moments are r²SCAN's. A route is a chain of hops that carries the defect on without end, at least partly along the named direction, and its migration barrier is its highest point over that defect's lowest form. Forms with Rh on the other element's site, beside an extra atom of that, were sought too, and a barrier counts from one if it's lowest. Hops to them weren't sought systematically, though any that turned up count, and that atom wasn't followed away. The clean boundary has the crystal's composition, and a strongly bound defect may mean that a real one doesn't. Each migration barrier counts from the lowest state in its own cell, so where the boundary binds the mover it can have a higher one than the crystal and still carry more.", "known_errors": "In random cases without a gap, a second search, twice as hard and on another potential, changed the easiest direction's value by 0.03 eV on average (2% of the mean value), and by over 0.1 eV in 4 of 32, and the other direction's by 0.02 eV on average (1% of the mean value), and by over 0.1 eV in 3 of 32. In tests, mostly of metals' grain boundaries, a new search in a cell of about twice the area changed the easiest direction's value by 0.15 eV on average (8% of the mean value), and by over 0.1 eV in 7 of 12, and the other direction's by 0.13 eV on average (6% of the mean value), and by over 0.1 eV in 3 of 11. One ordered boundary or interface at 0 K isn't a real one, which is more disordered and has many routes. ", "lab_check": "Too few measurements could be compared to pass or fail our migration barriers in conducting compounds. The mean error of r²SCAN was 1.56 eV for 3 loosely measured activation energies of guests in films of TiN (205% of their size, with all of ours too high). Such measurements disagree widely, and a film may have open gaps between its grains.", "clean_boundary": {"method": "r²SCAN", "crystal": "CsCl type", "sigma": 3, "disorientation_deg": 60.0, "energy_J_m2": 0.646, "excess_volume_A": 0.18, "work_of_separation_J_m2": 3.93, "roomiest_hole_radius_A": 1.9, "roomiest_hole_radius_in_the_bulk_A": 1.67, "repeat_in_coincidence_cells": 1, "found_by": "A search of 1,212 trials on interatomic potentials, ranked by the learned PET-MAD, varied the grains' slide, the boundary's number of atoms and its repeat, at the crystal's composition. r²SCAN relaxed the lowest candidates, and this is the lowest of those that ended soundly, or the simplest that ties with it."}, "in_the_perfect_crystal": [{"defect": "the Rh interstitial", "searched": {"PET-MAD": {"starts": 55, "forms": 1, "paths": 80}, "r²SCAN": {"forms": 1, "paths": 2, "further_tops_looked_at": 3}}, "forms": [{"form": "A", "atoms_between_sites": ["Rh", "Rh"], "Rh_atom_farthest_off_a_site": {"neighbours_A": {"Al": [2.21, 2.21], "Rh": [2.22]}, "next_atom_beyond_those_A": 2.51, "Voronoi_volume_A3": 12.0, "from_the_nearest_Rh_site_A": 1.11, "Bader_charge_e": -1.7}, "host_atoms_well_off_their_sites": 2, "over_the_lowest_form_eV": {"r²SCAN": 0.0}}], "main_hops": [{"hop": 1, "between_forms": ["A", "A"], "atoms_that_move_A": [["Rh", 1.4], ["Rh", 0.96], ["Rh", 0.96]], "Rh_at_the_top": {"neighbours_A": {"Al": [2.16, 2.16, 2.7, 2.71], "Rh": [2.28, 2.29, 2.74, 2.74]}, "next_atom_beyond_those_A": 3.35, "Voronoi_volume_A3": 12.3, "Bader_charge_e": -1.46}}], "lowest_route_in_any_direction": {"hops_in_a_repeat": 2, "repeat_A": 4.21, "highest_hop": 1}}], "at_the_boundary": [{"defect": "the Rh interstitial", "searched": {"PET-MAD": {"starts": 204, "forms": 14, "paths": 153}, "r²SCAN": {"forms": 6, "paths": 6, "further_tops_looked_at": 11}}, "forms": [{"form": "A", "atoms_between_sites": ["Rh"], "Rh_atom_farthest_off_a_site": {"height_A": 0.0, "neighbours_A": {"Al": [2.21, 2.21, 2.21], "Rh": [2.4, 2.4]}, "next_atom_beyond_those_A": 2.71, "Voronoi_volume_A3": 12.0, "from_the_nearest_Rh_site_A": 2.06, "Bader_charge_e": -1.97}, "host_atoms_well_off_their_sites": 1, "over_the_lowest_form_eV": {"r²SCAN": 0.0}}, {"form": "B", "atoms_between_sites": ["Rh", "Rh"], "Rh_atom_farthest_off_a_site": {"height_A": 0.0, "neighbours_A": {"Al": [2.24, 2.24], "Rh": [2.26]}, "next_atom_beyond_those_A": 2.53, "Voronoi_volume_A3": 12.5, "from_the_nearest_Rh_site_A": 1.14, "Bader_charge_e": -1.6}, "host_atoms_well_off_their_sites": 2, "over_the_lowest_form_eV": {"r²SCAN": 0.31}}, {"form": "C", "atoms_between_sites": ["Rh", "Rh"], "Rh_atom_farthest_off_a_site": {"height_A": 0.88, "neighbours_A": {"Al": [2.21, 2.27, 2.68, 2.77], "Rh": [2.26, 2.49, 2.63]}, "next_atom_beyond_those_A": 2.8, "Voronoi_volume_A3": 12.5, "from_the_nearest_Rh_site_A": 1.14, "Bader_charge_e": -1.78}, "host_atoms_well_off_their_sites": 2, "over_the_lowest_form_eV": {"r²SCAN": 1.08}}, {"form": "D", "atoms_between_sites": ["Rh", "Rh"], "Rh_atom_farthest_off_a_site": {"height_A": 1.24, "neighbours_A": {"Al": [2.23, 2.25], "Rh": [2.25]}, "next_atom_beyond_those_A": 2.54, "Voronoi_volume_A3": 12.6, "from_the_nearest_Rh_site_A": 1.14, "Bader_charge_e": -1.59}, "host_atoms_well_off_their_sites": 2, "over_the_lowest_form_eV": {"r²SCAN": 1.1}}, {"form": "E", "antisites": ["Rh on Al"], "atoms_between_sites": ["Al", "Al"], "Rh_atom_farthest_off_a_site": {"height_A": 1.18, "neighbours_A": {"Al": [2.24, 2.54, 2.66, 2.75], "Rh": [2.59, 2.63, 2.66, 2.77, 2.87, 2.88, 2.89]}, "next_atom_beyond_those_A": 3.03, "Voronoi_volume_A3": 13.6, "from_the_nearest_Rh_site_A": 2.36}, "host_atoms_well_off_their_sites": 3, "over_the_lowest_form_eV": {"r²SCAN": 1.35}}, {"form": "F", "atoms_between_sites": ["Rh", "Rh"], "Rh_atom_farthest_off_a_site": {"height_A": 3.86, "neighbours_A": {"Al": [2.22, 2.22], "Rh": [2.24]}, "next_atom_beyond_those_A": 2.53, "Voronoi_volume_A3": 12.2, "from_the_nearest_Rh_site_A": 1.21, "Bader_charge_e": -1.59}, "host_atoms_well_off_their_sites": 2, "over_the_lowest_form_eV": {"r²SCAN": 2.14}}], "main_hops": [{"hop": 1, "between_forms": ["A", "A"], "atoms_that_move_A": [["Rh", 1.19]], "Rh_at_the_top": {"height_A": 0.0, "neighbours_A": {"Al": [2.15, 2.15, 2.4, 2.41], "Rh": [2.44, 2.44]}, "next_atom_beyond_those_A": 2.87, "Voronoi_volume_A3": 11.9, "Bader_charge_e": -2.18}, "top_over_its_two_ends_eV": {"r²SCAN": [0.18, 0.18]}, "top_over_the_lowest_form_eV": {"r²SCAN": 0.18}}, {"hop": 2, "between_forms": ["A", "B"], "atoms_that_move_A": [["Rh", 2.6], ["Rh", 1.1]], "Rh_at_the_top": {"height_A": 0.0, "neighbours_A": {"Al": [2.14, 2.14, 2.48], "Rh": [2.32]}, "next_atom_beyond_those_A": 2.79, "Voronoi_volume_A3": 13.3, "Bader_charge_e": -1.61}, "top_over_its_two_ends_eV": {"r²SCAN": [0.71, 0.39]}, "top_over_the_lowest_form_eV": {"r²SCAN": 0.71}}, {"hop": 3, "between_forms": ["A", "C"], "atoms_that_move_A": [["Rh", 2.38], ["Rh", 1.04]], "Rh_at_the_top": {"height_A": 1.04, "neighbours_A": {"Al": [2.15, 2.33, 2.53, 2.65], "Rh": [2.28, 2.41, 2.69]}, "next_atom_beyond_those_A": 2.86, "Voronoi_volume_A3": 12.5, "Bader_charge_e": -1.86}, "top_over_its_two_ends_eV": {"r²SCAN": [1.25, 0.17]}, "top_over_the_lowest_form_eV": {"r²SCAN": 1.25}}, {"hop": 4, "between_forms": ["A", "C"], "atoms_that_move_A": [["Rh", 2.1], ["Rh", 2.02], ["Rh", 1.14]], "Rh_at_the_top": {"height_A": 0.99, "neighbours_A": {"Al": [2.14, 2.26], "Rh": [2.32, 2.37]}, "next_atom_beyond_those_A": 2.71, "Voronoi_volume_A3": 12.9, "Bader_charge_e": -1.5}, "top_over_its_two_ends_eV": {"r²SCAN": [1.34, 0.26]}, "top_over_the_lowest_form_eV": {"r²SCAN": 1.34}}], "lowest_route_along_[1-10]": {"hops_in_a_repeat": 3, "repeat_A": {"[1-10]": 4.21, "[11-1]": 0.0}, "highest_hop": 2, "migration_barrier_eV": {"r²SCAN": 0.71, "PBEsol": 0.68, "RPBE": 0.67}}, "lowest_route_along_[11-1]": {"hops_in_a_repeat": 2, "repeat_A": {"[1-10]": 4.21, "[11-1]": 5.16}, "highest_hop": 4, "migration_barrier_eV": {"r²SCAN": 1.34, "PBEsol": 1.27, "RPBE": 1.21}}}], "result": {"along [1-10]": {"migration_barrier_eV": {"r²SCAN": 0.71, "PBEsol": 0.68, "RPBE": 0.67}}, "along [11-1]": {"migration_barrier_eV": {"r²SCAN": 1.34, "PBEsol": 1.27, "RPBE": 1.21}}, "segregation_energy_eV_negative_if_bound": {"r²SCAN": -2.41, "PBEsol": -2.24, "RPBE": -2.13}, "easiest_top_over_the_lowest_state_in_the_perfect_crystal_eV": {"r²SCAN": -1.71, "PBEsol": -1.57, "RPBE": -1.46}, "easiest_direction_less_the_perfect_crystal_eV": {"r²SCAN": 0.16, "PBEsol": 0.14, "RPBE": 0.19}, "with_the_segregation_energy_counted": {"about": "That difference plus the segregation energy is the change in the activation energy of the flux that this defect carries, while it's dilute and in equilibrium with the perfect crystal. A strongly bound one soon fills its sites, and then gains less. Another defect may carry more.", "easiest_direction_less_the_perfect_crystal_eV": {"r²SCAN": -2.26, "PBEsol": -2.1, "RPBE": -1.94}, "agreement": "The methods agree on the sign. In r²SCAN, PBEsol and RPBE that flux has a lower activation energy along the boundary. They span 0.32 eV, or 14% of the largest."}, "log10_rates": {"about": "The common logarithm of (kT/h) exp(−E/kT), per second, with that migration barrier as E. The prefactor is assumed, and entropies and correlation are left out, so it may be off by a few powers of ten. It's for a defect that is already there.", "at_100_C": {"easiest direction": {"r²SCAN": 3.3, "PBEsol": 3.7, "RPBE": 3.8, "spread": 0.5}, "perfect crystal": {"r²SCAN": 5.5, "PBEsol": 5.6, "RPBE": 6.4, "spread": 0.9}}, "at_400_C": {"easiest direction": {"r²SCAN": 7.8, "PBEsol": 8.1, "RPBE": 8.1, "spread": 0.3}, "perfect crystal": {"r²SCAN": 9.0, "PBEsol": 9.1, "RPBE": 9.6, "spread": 0.6}}}}, "structures": {"of": "the Rh interstitial, at the boundary, relaxed in r²SCAN", "cell_A": [[8.4246, 5.159, 0.0], [-8.4246, 5.159, 0.0], [0.0, 0.0, 29.5467]], "boundary_at_z_A": 14.77, "symbols": "Al Al Al Al Al Al Al Al Al Al Al Al Rh Rh Rh Rh Rh Rh Rh Rh Rh Rh Rh Rh Al Al Al Al Al Al Al Al Al Al Al Al Al Al Al Al Al Al Al Al Al Al Al Al Al Al Al Al Al Al Al Al Al Al Al Al Al Al Al Al Al Al Al Al Al Al Al Al Al Al Al Al Al Al Al Al Al Al Al Al Al Al Al Al Al Al Al Al Al Al Al Al Al Al Al Al Al Al Al Al Al Al Al Al Rh Rh Rh Rh Rh Rh Rh Rh Rh Rh Rh Rh Rh Rh Rh Rh Rh Rh Rh Rh Rh Rh Rh Rh Rh Rh Rh Rh Rh Rh Rh Rh Rh Rh Rh Rh Rh Rh Rh Rh Rh Rh Rh Rh Rh Rh Rh Rh Rh Rh Rh Rh Rh Rh Rh Rh Rh Rh Rh Rh Rh Rh Rh Rh Rh Rh Rh Rh Rh Rh Rh Rh Rh Rh Rh Rh Rh Rh Rh Rh Rh Rh Rh Rh Rh", "lowest_form_A": [[-2.11, 5.2, 0.0], [-4.21, 6.93, 1.34], [-4.21, 6.93, 28.21], [2.11, 0.04, 0.0], [0.0, 1.77, 1.34], [0.0, 1.77, 28.21], [2.11, 5.2, 0.0], [0.0, 6.93, 1.34], [0.0, 6.93, 28.21], [6.32, 5.2, 0.0], [4.21, 6.93, 1.34], [4.21, 6.93, 28.21], [-2.11, 7.79, 0.0], [-4.21, 9.49, 1.37], [-4.21, 9.49, 28.17], [2.11, 2.63, 0.0], [0.0, 4.33, 1.37], [0.0, 4.33, 28.17], [2.11, 7.79, 0.0], [0.0, 9.49, 1.37], [0.0, 9.49, 28.17], [6.32, 7.79, 0.0], [4.21, 9.49, 1.37], [4.21, 9.49, 28.17], [-2.1, 8.62, 2.47], [-4.21, 5.18, 3.71], [-2.1, 6.89, 4.92], [-4.21, 8.61, 6.15], [-2.1, 5.16, 7.35], [-4.21, 6.87, 8.56], [-2.11, 8.59, 9.78], [-4.21, 10.29, 11.01], [-2.08, 6.84, 12.21], [-4.19, 8.55, 13.42], [-2.06, 10.28, 14.77], [-4.19, 8.55, 16.13], [-2.08, 6.84, 17.34], [-4.21, 10.29, 18.54], [-2.11, 8.59, 19.76], [-4.21, 6.87, 20.98], [-2.1, 5.16, 22.2], [-4.21, 8.61, 23.4], [-2.1, 6.89, 24.63], [-4.21, 5.18, 25.83], [-2.1, 8.62, 27.08], [2.11, 3.46, 2.47], [0.0, 0.02, 3.71], [2.11, 1.73, 4.92], [0.0, 3.45, 6.14], [2.11, 0.0, 7.36], [0.01, 1.72, 8.55], [2.12, 3.44, 9.78], [0.02, 5.13, 10.99], [2.12, 1.7, 12.27], [0.02, 3.4, 13.41], [2.14, 5.07, 14.77], [0.02, 3.4, 16.14], [2.12, 1.7, 17.28], [0.02, 5.13, 18.56], [2.12, 3.44, 19.76], [0.01, 1.72, 21.0], [2.11, 0.0, 22.19], [0.0, 3.45, 23.4], [2.11, 1.73, 24.62], [0.0, 0.02, 25.84], [2.11, 3.46, 27.08], [2.11, 8.62, 2.47], [0.0, 5.18, 3.71], [2.11, 6.89, 4.92], [0.0, 8.61, 6.14], [2.11, 5.16, 7.35], [0.01, 6.87, 8.54], [2.12, 8.6, 9.8], [0.01, 10.3, 10.96], [2.14, 6.84, 12.28], [-0.1, 8.27, 13.26], [2.74, 10.24, 14.77], [-0.1, 8.27, 16.29], [2.14, 6.84, 17.27], [0.01, 10.3, 18.58], [2.12, 8.6, 19.75], [0.01, 6.87, 21.01], [2.11, 5.16, 22.19], [0.0, 8.61, 23.4], [2.11, 6.89, 24.62], [0.0, 5.18, 25.84], [2.11, 8.62, 27.08], [6.32, 8.62, 2.47], [4.21, 5.18, 3.71], [6.32, 6.89, 4.92], [4.22, 8.61, 6.15], [6.32, 5.16, 7.35], [4.22, 6.87, 8.56], [6.32, 8.6, 9.78], [4.21, 10.29, 11.0], [6.25, 6.89, 12.19], [4.27, 8.51, 13.39], [6.33, 10.25, 14.77], [4.27, 8.51, 16.15], [6.25, 6.89, 17.35], [4.21, 10.29, 18.55], [6.32, 8.6, 19.77], [4.22, 6.87, 20.99], [6.32, 5.16, 22.2], [4.22, 8.61, 23.4], [6.32, 6.89, 24.63], [4.21, 5.18, 25.83], [6.32, 8.62, 27.08], [-2.1, 6.06, 2.5], [-4.21, 7.75, 3.76], [-2.1, 9.47, 4.93], [-4.21, 6.02, 6.15], [-2.1, 7.74, 7.35], [-4.21, 9.46, 8.56], [-2.1, 6.0, 9.76], [-4.2, 7.73, 10.95], [-2.1, 9.42, 12.2], [-4.11, 6.04, 13.31], [-2.14, 7.66, 14.77], [-4.11, 6.04, 16.24], [-2.1, 9.42, 17.35], [-4.2, 7.73, 18.6], [-2.1, 6.0, 19.78], [-4.21, 9.46, 20.99], [-2.1, 7.74, 22.2], [-4.21, 6.02, 23.4], [-2.1, 9.47, 24.62], [-4.21, 7.75, 25.79], [-2.1, 6.06, 27.05], [2.11, 0.9, 2.5], [0.0, 2.59, 3.76], [2.11, 4.31, 4.93], [0.0, 0.86, 6.14], [2.11, 2.58, 7.35], [0.01, 4.32, 8.53], [2.11, 0.86, 9.77], [0.01, 2.62, 10.89], [2.13, 4.25, 12.23], [-0.13, 1.02, 13.15], [2.14, 2.5, 14.77], [-0.13, 1.02, 16.4], [2.13, 4.25, 17.32], [0.01, 2.62, 18.66], [2.11, 0.86, 19.78], [0.01, 4.32, 21.02], [2.11, 2.58, 22.2], [0.0, 0.86, 23.4], [2.11, 4.31, 24.62], [0.0, 2.59, 25.79], [2.11, 0.9, 27.05], [2.11, 6.06, 2.5], [0.0, 7.75, 3.76], [2.11, 9.47, 4.93], [0.0, 6.02, 6.14], [2.11, 7.74, 7.35], [0.01, 9.46, 8.55], [2.12, 6.01, 9.78], [0.01, 7.71, 10.91], [0.6, 9.73, 14.77], [0.02, 5.89, 13.37], [2.27, 7.59, 14.77], [0.02, 5.89, 16.18], [2.11, 9.42, 17.32], [0.01, 7.71, 18.64], [2.12, 6.01, 19.77], [0.01, 9.46, 21.0], [2.11, 7.74, 22.19], [0.0, 6.02, 23.41], [2.11, 9.47, 24.62], [0.0, 7.75, 25.79], [2.11, 6.06, 27.05], [6.32, 6.06, 2.5], [4.21, 7.75, 3.76], [6.32, 9.47, 4.93], [4.22, 6.02, 6.15], [6.32, 7.74, 7.34], [4.22, 9.46, 8.56], [6.32, 6.01, 9.76], [4.21, 7.72, 10.95], [6.33, 9.42, 12.21], [4.25, 5.96, 13.39], [6.32, 7.7, 14.77], [4.25, 5.96, 16.16], [6.33, 9.42, 17.34], [4.21, 7.72, 18.6], [6.32, 6.01, 19.79], [4.22, 9.46, 20.99], [6.32, 7.74, 22.2], [4.22, 6.02, 23.4], [6.32, 9.47, 24.62], [4.21, 7.75, 25.79], [6.32, 6.06, 27.05], [2.11, -0.9, 12.23]], "top_of_the_easiest_route_A": [[-2.11, 5.2, 0.0], [-4.21, 6.93, 1.34], [-4.21, 6.93, 28.21], [2.11, 0.04, 0.0], [0.0, 1.77, 1.34], [0.0, 1.77, 28.21], [2.11, 5.2, 0.0], [0.0, 6.93, 1.34], [0.0, 6.93, 28.21], [6.32, 5.2, 0.0], [4.21, 6.93, 1.34], [4.21, 6.93, 28.21], [-2.11, 7.79, 0.0], [-4.21, 9.49, 1.37], [-4.21, 9.49, 28.17], [2.11, 2.63, 0.0], [0.0, 4.33, 1.37], [0.0, 4.33, 28.17], [2.11, 7.79, 0.0], [0.0, 9.49, 1.37], [0.0, 9.49, 28.17], [6.32, 7.79, 0.0], [4.21, 9.49, 1.37], [4.21, 9.49, 28.17], [-2.11, 8.62, 2.47], [-4.21, 5.18, 3.71], [-2.11, 6.89, 4.92], [-4.21, 8.61, 6.14], [-2.1, 5.16, 7.35], [-4.21, 6.88, 8.55], [-2.12, 8.6, 9.8], [-4.2, 10.31, 11.01], [-2.13, 6.88, 12.32], [-4.4, 8.65, 13.32], [-2.21, 10.33, 14.77], [-4.4, 8.66, 16.23], [-2.13, 6.88, 17.23], [-4.2, 10.31, 18.54], [-2.12, 8.6, 19.75], [-4.21, 6.88, 20.99], [-2.1, 5.16, 22.2], [-4.21, 8.61, 23.4], [-2.11, 6.89, 24.63], [-4.21, 5.18, 25.84], [-2.11, 8.62, 27.08], [2.11, 3.46, 2.47], [0.0, 0.02, 3.71], [2.11, 1.73, 4.92], [0.0, 3.45, 6.14], [2.11, 0.01, 7.34], [0.0, 1.72, 8.56], [2.1, 3.44, 9.78], [-0.02, 5.15, 11.0], [2.07, 1.71, 12.26], [-0.01, 3.39, 13.42], [2.06, 5.14, 14.77], [-0.01, 3.39, 16.12], [2.07, 1.71, 17.29], [-0.02, 5.15, 18.54], [2.1, 3.44, 19.77], [0.0, 1.72, 20.99], [2.11, 0.01, 22.2], [0.0, 3.45, 23.4], [2.11, 1.73, 24.63], [0.0, 0.02, 25.84], [2.11, 3.46, 27.08], [2.11, 8.62, 2.47], [0.0, 5.18, 3.71], [2.11, 6.89, 4.91], [0.0, 8.61, 6.14], [2.11, 5.16, 7.34], [0.01, 6.86, 8.51], [2.13, 8.59, 9.73], [-0.01, 10.34, 10.95], [2.15, 6.84, 12.22], [0.32, 8.63, 12.96], [2.08, 10.26, 14.77], [0.32, 8.63, 16.58], [2.15, 6.84, 17.33], [-0.01, 10.34, 18.6], [2.13, 8.59, 19.82], [0.01, 6.86, 21.04], [2.11, 5.16, 22.2], [0.0, 8.61, 23.41], [2.11, 6.89, 24.64], [0.0, 5.18, 25.84], [2.11, 8.62, 27.08], [6.32, 8.62, 2.47], [4.22, 5.18, 3.71], [6.32, 6.89, 4.92], [4.22, 8.61, 6.14], [6.32, 5.16, 7.35], [4.22, 6.87, 8.56], [6.33, 8.6, 9.79], [4.28, 10.33, 10.96], [6.32, 6.86, 12.27], [4.21, 8.55, 13.42], [6.34, 10.3, 14.77], [4.21, 8.55, 16.12], [6.32, 6.86, 17.27], [4.28, 10.33, 18.59], [6.33, 8.6, 19.75], [4.22, 6.87, 20.99], [6.32, 5.16, 22.2], [4.22, 8.61, 23.41], [6.32, 6.89, 24.63], [4.22, 5.18, 25.84], [6.32, 8.62, 27.08], [-2.11, 6.06, 2.5], [-4.21, 7.75, 3.76], [-2.1, 9.47, 4.93], [-4.21, 6.02, 6.14], [-2.1, 7.74, 7.35], [-4.21, 9.46, 8.56], [-2.1, 6.02, 9.77], [-4.22, 7.73, 10.96], [-2.12, 9.41, 12.23], [-4.31, 5.91, 13.34], [-2.98, 7.58, 14.78], [-4.31, 5.91, 16.21], [-2.12, 9.41, 17.31], [-4.23, 7.73, 18.59], [-2.1, 6.02, 19.78], [-4.21, 9.46, 20.99], [-2.1, 7.74, 22.2], [-4.21, 6.02, 23.4], [-2.1, 9.47, 24.62], [-4.21, 7.75, 25.79], [-2.11, 6.06, 27.05], [2.11, 0.9, 2.5], [0.0, 2.59, 3.76], [2.11, 4.31, 4.93], [0.0, 0.87, 6.14], [2.11, 2.59, 7.34], [0.0, 4.3, 8.56], [2.11, 0.87, 9.75], [-0.01, 2.57, 10.96], [2.05, 4.28, 12.19], [-0.01, 0.8, 13.37], [2.05, 2.54, 14.77], [-0.01, 0.8, 16.18], [2.05, 4.28, 17.36], [-0.01, 2.57, 18.58], [2.11, 0.87, 19.8], [0.0, 4.3, 20.99], [2.11, 2.59, 22.2], [0.0, 0.87, 23.41], [2.11, 4.31, 24.62], [0.0, 2.59, 25.79], [2.11, 0.9, 27.05], [2.11, 6.06, 2.5], [0.0, 7.75, 3.76], [2.11, 9.47, 4.92], [0.0, 6.02, 6.13], [2.12, 7.74, 7.33], [0.0, 9.46, 8.54], [2.12, 6.0, 9.76], [0.01, 7.7, 10.84], [-0.78, 8.3, 14.77], [0.02, 6.03, 13.36], [2.14, 7.7, 14.77], [0.02, 6.03, 16.19], [2.23, 9.46, 17.48], [0.01, 7.7, 18.7], [2.12, 6.0, 19.79], [0.0, 9.46, 21.01], [2.12, 7.74, 22.22], [0.0, 6.02, 23.41], [2.11, 9.47, 24.62], [0.0, 7.75, 25.79], [2.11, 6.06, 27.05], [6.32, 6.06, 2.5], [4.22, 7.75, 3.76], [6.32, 9.47, 4.93], [4.22, 6.02, 6.14], [6.32, 7.74, 7.35], [4.22, 9.46, 8.54], [6.32, 6.01, 9.77], [4.24, 7.72, 10.95], [6.32, 9.44, 12.24], [4.2, 6.02, 13.38], [6.31, 7.72, 14.77], [4.2, 6.02, 16.17], [6.32, 9.44, 17.3], [4.24, 7.72, 18.6], [6.32, 6.01, 19.77], [4.22, 9.46, 21.0], [6.32, 7.74, 22.2], [4.22, 6.02, 23.4], [6.32, 9.47, 24.62], [4.22, 7.75, 25.79], [6.32, 6.06, 27.05], [2.23, -0.86, 12.06]]}, "run_times": ["search for forms and paths on the learned potential PET-MAD (193 atoms): 2,346 s on 16 vCPUs (Intel Xeon).", "r²SCAN relaxations of forms, paths and saddles in the DFT code, 20 runs (129 to 193 atoms): 76 to 2,592 s each on 8 vCPUs (AMD EPYC, AMD EPYC 9755, Intel Xeon).", "search for forms and paths on the learned potential PET-MAD, 9 runs (129 to 193 atoms): 2 to 3,483 s each on 8 vCPUs (AMD EPYC, Intel Xeon).", "r²SCAN single point, with a search for lower electronic states, in the DFT code, 12 runs (128 to 193 atoms): 207 to 3,031 s each on 16 vCPUs (AMD EPYC, Intel Xeon).", "PBEsol stresses of the perfect crystal, for its lattice, in the DFT code (2 atoms): 10 s on 16 vCPUs (AMD EPYC).", "PBEsol single point, with a search for lower electronic states, in the DFT code, 5 runs (128 to 193 atoms): 87 to 781 s each on 16 vCPUs (AMD EPYC, Intel Xeon).", "RPBE stresses of the perfect crystal, for its lattice, in the DFT code (2 atoms): 8 s on 16 vCPUs (AMD EPYC).", "RPBE single point, with a search for lower electronic states, in the DFT code, 5 runs (128 to 193 atoms): 80 to 677 s each on 16 vCPUs (AMD EPYC, Intel Xeon).", "r²SCAN single point, with a search for lower electronic states, in the DFT code, 2 runs (129 atoms): 33 to 39 s each on one H200.", "PBEsol single point, with a search for lower electronic states, in the DFT code, 2 runs (129 atoms): 20 to 24 s each on one H200.", "RPBE single point, with a search for lower electronic states, in the DFT code, 2 runs (129 atoms): 18 to 21 s each on one H200.", "r²SCAN relaxation (129 atoms): 171 s on 8 vCPUs (Intel Xeon).", "r²SCAN single point, with a search for lower electronic states, in the DFT code, 3 runs (129 to 433 atoms): 29 to 135 s each on one H100.", "r²SCAN relaxation (433 atoms): 20 s on one H100."]}